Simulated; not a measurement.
{"formula": "SrNi3Au2", "space_group": "P6/mmm", "property": "orbital make-up of the electronic states", "method": {"name": "r²SCAN, with Löwdin's projections of the states", "program": "our DFT code", "known_error": "In our tests on 61 crystals, our DFT code and VASP agreed within 0.05 eV on a centre and 1 point on a share nine times in ten, but another choice of orbitals often changes a share by 10 to 60% of itself, and typically moves a centre by 0.1 eV, or by 0.3 for an early metal's d and 0.7 for a metal's p."}, "notes": ["Our DFT code projects the states on free atoms' orbitals, made orthogonal by Löwdin's method, and our own script averages over energy, so counts and shares are approximate.", "A shell's centre is the mean energy of the middle 80% of its filled states, over all its element's atoms, and its marks are the means around their 10% and 90% points. Its count includes its share of the bonds, so a formally empty shell has one too.", "Energies are from the Fermi level, and states are counted down to −12 eV. A shell may have gaps between its marks, so its centre is a mean and needn't be a level. Weight in a distant band can pull a mark far out, and the centre too.", "Densities of states are of both spins, and are converged to about 5%, except beside narrow peaks and in dips. Those at the Fermi level are averaged over about 0.1 eV, so beside a steep edge they take in its tail.", "The rest of the states lies in shells that aren't named, such as most elements' outer s, or in no orbital, as between the atoms. Most metals' empty p shells aren't projected on, so their neighbours' counts and shares take in part of that weight.", "The empty d shell of Sr is projected on for the shares, and not for the counts.", "The d shell of Sr is wide enough to take in part of the neighbours' states, so its weight at the Fermi level can be too high.", "These states are calculated without spin–orbit coupling, which would split Au 5d.", "The remaining notes are on the crystal's structure and ground state.", "r²SCAN can give a metal moments that are too large, or that the real one lacks, and can choose the wrong order."], "values": {"filled_shells": {"Ni 3d": {"electrons_per_atom": 8.9, "centre_eV": -1.5, "lower_mark_eV": -3.2, "upper_mark_eV": -0.6}, "Au 5d": {"electrons_per_atom": 9.7, "centre_eV": -5.02, "lower_mark_eV": -6.0, "upper_mark_eV": -2.9}}, "states_at_the_fermi_level_per_eV_per_atom": 0.71, "mean_states_per_eV_per_atom_in_ranges_from_the_fermi_level": {"−1.5 to 0 eV": 1.89, "−0.3 to 0 eV": 0.75, "0 to 0.3 eV": 0.64, "0 to 1.5 eV": 0.47}, "shares_at_the_fermi_level_percent": {"Ni 3d": 78, "Au 5d": 5, "Sr 4d": 3, "the rest": 14}, "states_at_the_fermi_level_per_eV_per_atom_of_its_element": {"Sr 4d": 0.13, "Ni 3d": 1.11, "Au 5d": 0.098}}, "structure": {"cell": {"a": 5.309, "c": 4.193}, "sites": [["Sr", "1a", 0, 0, 0], ["Ni", "3g", 0.5, 0, 0.5], ["Au", "2c", "1/3", "2/3", 0]], "relaxed_in": "r²SCAN", "starting_structure": "a guess, made by putting other elements into a known structure and scaling its cell"}, "ground_state": {"method": "r²SCAN", "program": "our DFT code", "energy_above_hull_meV_per_atom": 209, "magnetic_order": "ferromagnetic"}, "notes_on_the_results": {"notes": ["Within 1.5 eV of the Fermi level the density of states, per eV and atom and averaged over about 0.1 eV, is highest (3.60) at −1.25 eV. It stays above half of that from −2.12 to −0.68 eV, which reaches beyond those 1.5 eV. Within 1.5 eV of the Fermi level it is lowest (0.31) at +0.65 eV."]}, "run_times": {"this_property": ["Our DFT code, r²SCAN single point with density of states, 2 runs (6 atoms, 576 k-points, 3,136-point k-mesh for the density of states, spin-polarised): 26 to 36 s each on 16 vCPUs (AMD EPYC).", "Of these, the runs added for the analysis of the shells (methods run: r²SCAN) used 6.9 vCPU-minutes.", "Of these, the runs added for the analysis of the Fermi level (methods run: r²SCAN) used 9.6 vCPU-minutes.", "A calculation may also rest on runs that weren't added for it."]}}